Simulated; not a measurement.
{"subject": "Segregation of Pt to the (11-21)[1-100] symmetric tilt boundary of Ru (hcp)", "series": ["Guests at the (11-21)[1-100] symmetric tilt boundary of Ru (hcp), in which the guest changes", "Pt at the grain boundaries of Ru (hcp), in which the boundary changes", "Pt at the (11-21)[1-100] symmetric tilt boundary of hcp metals, in which the host changes"], "method": "Plane-wave PAW r²SCAN, at a cutoff of 570 eV, with no spin–orbit coupling, zero-point energy or entropy. The periodic cell has 160 sites and one guest for every 0.84 nm² of the boundary, 9.4 Å from its images. Its size is fixed, and its second boundary, whose atoms are held, is 12.9 Å away. The learned potential PET-MAD proposed forms at the boundary from 21 starts. r²SCAN relaxed 6 of those forms, mostly the likeliest to be lowest. The perfect crystal, in a cell of 96 sites, was searched likewise. The starts had the guest both on sites and in holes, and an atom that it replaces goes to the perfect crystal. A guest beside a vacancy wasn't tried, and a large one may lie lower there. Relaxations ran to 0.015 eV/Å, looser than the program's default, on 5 k-points with a Gaussian smearing of 0.25 eV. Each energy is a single point on 29 k-points, at a smearing of 0.15 eV, with a search for lower electronic states, extrapolated to no smearing. In those the program solves a few k-points and interpolates to the rest, which isn't its default, and the search's trials take a coarser mesh. The other cells' meshes are about as dense. The other methods are such single points on r²SCAN's lowest structures, scaled to their own volume of Ru: PBEsol (360 eV, lengths × 0.9954) and RPBE (360 eV, lengths × 1.0116). Neighbours are an element's atoms up to 1.25 times as far as its nearest. A segregation energy is a form's energy less that of the guest's lowest form in the perfect crystal, so a negative one means that the boundary binds it. Whether the guest would dissolve or precipitate isn't tested.", "known_errors": "In our tests on 14 cases in metals, twice the area moved the lowest segregation energy by 0.04 eV on average (6% of the mean size, and at most 0.20 eV), and the change in the work of separation by 0.05 eV on average (5% of the mean size, and at most 0.39 eV). Harder searches on other potentials found a form over 0.05 eV lower, in the bulk or at the boundary, in none of 40 random cases, and on the faces in 1 of 40.", "lab_check": "This sort missed its lab check, of segregation energies in metals. Differences between guests' enthalpies in one metal were off by 0.43 eV, or 139% of their measured size. The median of three of our higher-energy boundaries stood for a polycrystal. Ours is the lowest site's energy at 0 K, while a measurement is made hot, and averages over many sites.", "clean_boundary": {"method": "r²SCAN", "crystal": "hcp", "disorientation_deg": 35.21, "energy_J_m2": 0.995, "excess_volume_A": 0.05, "work_of_separation_J_m2": 6.13, "roomiest_hole_radius_A": 1.89, "roomiest_hole_radius_in_the_bulk_A": 1.89, "repeat_in_coincidence_cells": 1, "found_by": "A search of 2,897 trials on interatomic potentials, ranked by the learned PET-MAD, varied the grains' slide, the boundary's number of atoms and its repeat, at the crystal's composition. r²SCAN relaxed the lowest candidates, and this is the lowest of those that ended soundly, or the simplest that ties with it."}, "in_the_perfect_crystal": [{"form": "in place of Ru", "r²SCAN": {"site_without_the_guest": {"neighbours": "12 Ru at a mean 2.67 Å", "Voronoi_volume_A3": 13.5}, "guest_to_neighbours_A": {"Ru": [2.67, 2.67, 2.67, 2.67, 2.67, 2.67, 2.72, 2.72, 2.72, 2.72, 2.72, 2.72]}, "guest_Voronoi_volume_A3": 13.9, "largest_move_of_the_host_A": 0.03, "guest_Bader_charge_e": -0.56, "guest_Hirshfeld_moment_muB": 0.0}, "PBEsol": {"guest_Hirshfeld_moment_muB": 0.0}, "RPBE": {"guest_Hirshfeld_moment_muB": 0.0}}], "at_the_boundary": [{"form": "in place of Ru, on the plane", "such_places_per_nm2": 4.77, "r²SCAN": {"site_without_the_guest": {"neighbours": "12 Ru at a mean 2.70 Å", "Voronoi_volume_A3": 13.7}, "guest_to_neighbours_A": {"Ru": [2.62, 2.62, 2.64, 2.64, 2.66, 2.66, 2.73, 2.73, 2.8, 2.81, 2.87, 2.88]}, "guest_Voronoi_volume_A3": 14.1, "largest_move_of_the_host_A": 0.04, "guest_Bader_charge_e": -0.59, "guest_Hirshfeld_moment_muB": 0.0, "segregation_energy_eV": -0.15}, "PBEsol": {"guest_Hirshfeld_moment_muB": 0.0}, "RPBE": {"guest_Hirshfeld_moment_muB": 0.0}}, {"form": "in place of Ru, 0.7 Å from the plane", "such_places_per_nm2": 9.55, "r²SCAN": {"site_without_the_guest": {"neighbours": "12 Ru at a mean 2.71 Å", "Voronoi_volume_A3": 13.7}, "guest_to_neighbours_A": {"Ru": [2.58, 2.61, 2.63, 2.68, 2.69, 2.69, 2.69, 2.7, 2.72, 2.76, 2.96, 3.08]}, "guest_Voronoi_volume_A3": 14.2, "largest_move_of_the_host_A": 0.06, "guest_Bader_charge_e": -0.57, "guest_Hirshfeld_moment_muB": 0.0, "segregation_energy_eV": -0.13}}, {"form": "in place of Ru, 1.3 Å from the plane (the roomiest site)", "such_places_per_nm2": 9.55, "r²SCAN": {"site_without_the_guest": {"neighbours": "12 Ru at a mean 2.70 Å", "Voronoi_volume_A3": 13.7}, "guest_to_neighbours_A": {"Ru": [2.6, 2.62, 2.62, 2.68, 2.68, 2.69, 2.7, 2.71, 2.71, 2.72, 2.9, 3.12]}, "guest_Voronoi_volume_A3": 14.2, "largest_move_of_the_host_A": 0.06, "guest_Bader_charge_e": -0.56, "guest_Hirshfeld_moment_muB": 0.0, "segregation_energy_eV": -0.12}}, {"form": "in place of Ru, 1.9 Å from the plane", "such_places_per_nm2": 9.55, "r²SCAN": {"site_without_the_guest": {"neighbours": "12 Ru at a mean 2.68 Å", "Voronoi_volume_A3": 13.6}, "guest_to_neighbours_A": {"Ru": [2.63, 2.66, 2.67, 2.68, 2.7, 2.7, 2.71, 2.72, 2.74, 2.75, 2.75, 2.84]}, "guest_Voronoi_volume_A3": 14.1, "largest_move_of_the_host_A": 0.09, "guest_Bader_charge_e": -0.58, "guest_Hirshfeld_moment_muB": 0.0, "segregation_energy_eV": -0.05}}, {"form": "in place of Ru, 2.6 Å from the plane (the tightest site)", "such_places_per_nm2": 9.55, "r²SCAN": {"site_without_the_guest": {"neighbours": "12 Ru at a mean 2.67 Å", "Voronoi_volume_A3": 13.4}, "guest_to_neighbours_A": {"Ru": [2.65, 2.66, 2.67, 2.67, 2.68, 2.68, 2.7, 2.72, 2.73, 2.73, 2.75, 2.75]}, "guest_Voronoi_volume_A3": 13.9, "largest_move_of_the_host_A": 0.07, "guest_Bader_charge_e": -0.57, "guest_Hirshfeld_moment_muB": 0.0, "segregation_energy_eV": -0.02}}, {"form": "in place of Ru, 3.2 Å from the plane", "such_places_per_nm2": 9.55, "r²SCAN": {"site_without_the_guest": {"neighbours": "12 Ru at a mean 2.67 Å", "Voronoi_volume_A3": 13.4}, "guest_to_neighbours_A": {"Ru": [2.65, 2.66, 2.67, 2.68, 2.68, 2.68, 2.69, 2.7, 2.72, 2.73, 2.74, 2.76]}, "guest_Voronoi_volume_A3": 13.9, "largest_move_of_the_host_A": 0.04, "guest_Bader_charge_e": -0.57, "guest_Hirshfeld_moment_muB": 0.0, "segregation_energy_eV": 0.02}}], "lowest_form": {"segregation_energy_eV": {"r²SCAN": -0.15, "PBEsol": -0.13, "RPBE": -0.14}, "agreement": "The methods agree on the sign. In r²SCAN, PBEsol and RPBE the boundary binds the guest. They span 0.02 eV, or 13% of the largest."}, "cohesion": {"method": "The cell is parted at the weakest cut that was found for the clean boundary (others may be as weak) by 13 Å of vacuum, with a dipole correction, and relaxed. The change in the work of separation is the guest's energy on the faces less that in its lowest form at the boundary (Rice and Wang's measure), so a positive one strengthens it and a negative one embrittles it. This is ideal brittle parting, with no plasticity, and it matters only as far as the guest gathers there. r²SCAN relaxed 4 of the potential's forms on the faces.", "lab_check": "This sort passed its lab check, of the sign of a guest's effect on cohesion in metals. Most of those measurements are loose, and the size of the change is unchecked.", "doubts": ["Some of these results are doubtful; see the notes after them."], "with_the_guest_in_its_lowest_form_on_or_just_under_either_face": {"form": "in place of Ru, in the outermost plane of a face", "r²SCAN": {"site_without_the_guest": {"neighbours": "6 Ru at a mean 2.59 Å"}, "guest_to_neighbours_A": {"Ru": [2.6, 2.63, 2.65, 2.67, 2.69, 2.7]}, "largest_move_of_the_host_A": 0.06, "guest_Bader_charge_e": -0.51, "guest_Hirshfeld_moment_muB": 0.01, "change_in_work_function_eV": 0.14, "segregation_energy_eV": -0.87}, "PBEsol": {"guest_Hirshfeld_moment_muB": 0.0}, "RPBE": {"guest_Hirshfeld_moment_muB": 0.0}, "change_in_work_of_separation_eV_per_guest": {"r²SCAN": -0.72, "PBEsol": -0.74, "RPBE": -0.76}, "at_this_coverage": {"r²SCAN": {"J_m2": -0.14, "percent_of_the_clean_work": -2.2}}, "agreement": "The methods agree on the sign. In r²SCAN, PBEsol and RPBE it lowers the work of separation of the boundary. They span 0.04 eV, or 5% of the largest."}, "with_the_guest_left_where_that_cut_finds_it": "the same form", "notes_on_the_results": {"doubts": ["In r²SCAN, on the faces, the cell without the guest is magnetic, which may be an artefact."]}}, "structure": {"about": "The lowest form at the boundary, relaxed in r²SCAN, in Å, from the guest outwards. The boundary is normal to z.", "cell": [[9.367, 0.0, 0.0], [-4.684, 8.943, 0.0], [0.0, 0.0, 25.881]], "atoms": "Pt 0.00 0.00 0.00; Ru 2.22 -0.28 1.36; Ru -2.22 -0.28 -1.35; Ru 1.32 2.17 0.73; Ru -1.33 2.16 -0.73; Ru 1.04 -2.34 -0.72; Ru -1.04 -2.34 0.72; Ru 0.16 -0.70 -2.63; Ru -0.16 -0.70 2.63; Ru 1.02 1.74 -1.95; Ru -1.02 1.74 1.96; Ru 2.52 -0.31 -1.35; Ru -2.52 -0.31 1.35; Ru 1.34 -2.75 1.95; Ru -1.34 -2.75 -1.95; Ru -1.37 1.33 -3.25; Ru 1.37 1.34 3.26; Ru 3.37 2.15 -0.73; Ru -3.38 2.15 0.73; Ru 3.64 -2.32 0.71; Ru 0.16 4.18 -1.33; Ru -0.17 4.18 1.34; Ru 3.68 1.73 1.95; Ru -3.68 1.73 -1.95; Ru -2.15 -1.12 -3.89; Ru 2.15 -1.12 3.89; Ru 0.97 -3.15 -3.25; Ru -0.97 -3.14 3.25; Ru -4.68 0.01 0.00; Ru 0.97 0.91 -4.54; Ru -0.97 0.91 4.55; Ru 3.35 -2.75 -1.95; Ru 2.53 -1.12 -3.89; Ru -2.53 -1.12 3.90; Ru 3.31 1.33 -3.25; Ru -3.31 1.33 3.26; Ru 2.33 -4.46 0.00; Ru -2.33 -4.46 0.00; Ru -2.19 3.77 -2.61; Ru 2.19 3.77 2.62; Ru 0.19 3.35 -3.89; Ru -0.19 3.35 3.89; Ru 2.49 3.77 -2.61; Ru -2.50 3.78 2.61; Ru 4.53 -0.69 2.60; Ru 0.18 -1.53 -5.18; Ru -0.19 -1.53 5.19; Ru 4.83 -0.70 -2.60; Ru 3.71 -3.14 3.25; Ru -1.38 -3.56 -4.54; Ru 1.37 -3.56 4.54; Ru -3.72 0.91 -4.54; Ru 3.72 0.91 4.54; Ru -1.37 0.50 -5.84; Ru 1.37 0.50 5.84; Ru 5.72 -2.32 -0.71; Ru -4.53 4.17 -1.34; Ru -2.16 2.94 -5.19; Ru 2.16 2.94 5.19; Ru 2.53 2.94 -5.19; Ru -2.53 2.94 5.20; Ru -4.84 4.18 1.34; Ru 3.31 -3.56 -4.54; Ru 3.31 0.50 -5.84; Ru -3.31 0.50 5.84; Ru -4.50 3.35 -3.89; Ru 6.01 -2.75 1.96; Ru 0.18 2.53 -6.47; Ru -0.18 2.53 6.47; Ru 4.50 -1.53 5.19; Ru -4.87 3.35 3.89; Ru -2.16 -1.94 -6.47; Ru 2.16 -1.94 6.47; Ru 0.97 -3.97 -5.84; Ru -0.97 -3.97 5.84; Ru 0.97 0.09 -7.11; Ru -0.97 0.09 7.11; Ru 2.52 -1.94 -6.47; Ru -2.53 -1.94 6.48; Ru 5.66 -3.14 -3.24; Ru 4.87 -1.53 -5.19; Ru 3.71 -3.97 5.84; Ru -3.71 0.09 -7.11; Ru 3.71 0.10 7.11; Ru 0.18 -2.35 -7.76; Ru -0.19 -2.35 7.76; Ru -4.50 2.53 -6.47; Ru -2.16 2.13 -7.75; Ru 2.16 2.13 7.76; Ru 6.06 -3.56 4.55; Ru 2.53 2.13 -7.75; Ru -2.53 2.13 7.76; Ru -1.37 -4.38 -7.11; Ru 1.37 -4.38 7.11; Ru -4.87 2.53 6.47; Ru -1.38 -0.32 -8.40; Ru 1.37 -0.32 8.40; Ru 3.31 -4.38 -7.11; Ru 3.31 -0.32 -8.40; Ru -3.31 -0.32 8.40; Ru 5.65 -3.97 -5.83; Ru 0.19 1.71 -9.05; Ru -0.19 1.71 9.06; Ru 4.50 -2.35 7.75; Ru 0.97 4.16 -8.40; Ru -0.97 4.16 8.40; Ru 4.87 -2.35 -7.75; Ru -2.15 -2.76 -9.05; Ru 2.15 -2.76 9.06; Ru 0.97 -0.74 -9.69; Ru -0.97 -0.74 9.70; Ru 2.53 -2.76 -9.05; Ru -2.53 -2.76 9.06; Ru -3.72 4.15 -8.40; Ru -4.50 1.71 -9.05; Ru 6.05 -4.38 7.11; Ru -3.71 -0.74 -9.69; Ru 3.71 -0.74 9.70; Ru -4.87 1.71 9.06; Ru -1.37 3.73 -9.69; Ru 1.37 3.73 9.70; Ru -2.19 1.29 -10.33; Ru 2.18 1.29 10.34; Ru 2.50 1.29 -10.33; Ru -2.50 1.29 10.34; Ru 0.15 -3.18 -10.33; Ru -0.16 -3.18 10.33; Ru -3.31 3.73 9.70; Ru -5.65 4.16 8.40; Ru -1.33 -1.13 -10.99; Ru 1.33 -1.13 11.00; Ru 1.01 3.34 -10.99; Ru -1.01 3.34 11.00; Ru 3.35 -1.13 -10.99; Ru -3.35 -1.13 11.00; Ru 0.16 0.88 -11.60; Ru -0.16 0.88 11.60; Ru 4.53 -3.18 10.34; Ru 4.84 -3.18 -10.33; Ru -6.06 3.73 -9.69; Ru -3.68 3.34 -10.99; Ru -2.18 -3.59 -11.60; Ru 2.18 -3.59 11.60; Ru 1.03 -1.56 -12.22; Ru -1.03 -1.56 12.22; Ru 2.50 -3.59 -11.60; Ru -2.50 -3.59 11.60; Ru -4.53 0.88 -11.60; Ru -4.84 0.88 11.60; Ru -1.31 2.91 -12.22; Ru 1.31 2.91 12.22; Ru -5.69 3.34 11.00; Ru -3.65 -1.56 -12.22; Ru 3.65 -1.56 12.22; Ru -3.38 2.91 12.22; Ru 2.34 0.58 -12.94; Ru -2.34 0.58 -12.94; Ru 0.00 -3.89 -12.94; Ru -5.99 2.91 -12.22; Ru 4.68 -3.89 -12.94"}, "run_times": ["relaxations with the learned potential PET-MAD, which propose the guest's sites, 3 runs (96 to 160 atoms): 135 to 329 s each on 16 vCPUs (AMD EPYC, Intel Xeon).", "r²SCAN relaxation, 4 runs (96 to 97 atoms): 98 to 695 s each on 8 vCPUs (AMD EPYC).", "r²SCAN single point, with a search for lower electronic states, in the DFT code, 3 runs (96 to 160 atoms): 32 to 318 s each on one H200.", "r²SCAN single point, with a search for lower electronic states, in the DFT code, 7 runs (96 to 160 atoms): 1,412 to 2,696 s each on 16 vCPUs (AMD EPYC, AMD EPYC 9755, Intel Xeon).", "PBEsol stresses of the perfect crystal, for its lattice, in the DFT code (2 atoms): 13 s on 16 vCPUs (AMD EPYC).", "PBEsol single point, with a search for lower electronic states, in the DFT code, 2 runs (96 atoms): 268 to 283 s each on 8 vCPUs (AMD EPYC).", "RPBE stresses of the perfect crystal, for its lattice, in the DFT code (2 atoms): 13 s on 16 vCPUs (AMD EPYC).", "RPBE single point, with a search for lower electronic states, in the DFT code, 2 runs (96 atoms): 371 to 461 s each on 8 vCPUs (AMD EPYC).", "r²SCAN relaxation, 2 runs (160 atoms): 13 to 41 s each on one H200.", "r²SCAN relaxation, 7 runs (160 atoms): 279 to 973 s each on 16 vCPUs (AMD EPYC, Intel Xeon).", "r²SCAN single point, with a search for lower electronic states, in the DFT code, 5 runs (160 to 161 atoms): 73 to 390 s each on one H100.", "PBEsol single point, with a search for lower electronic states, in the DFT code, 2 runs (160 atoms): 620 to 635 s each on 16 vCPUs (AMD EPYC).", "RPBE single point, with a search for lower electronic states, in the DFT code, 2 runs (160 atoms): 726 to 854 s each on 16 vCPUs (AMD EPYC, Intel Xeon).", "r²SCAN relaxation, 5 runs (160 to 161 atoms): 53 to 117 s each on one H100.", "r²SCAN relaxation, 3 runs (160 to 161 atoms): 1,270 to 3,590 s each on 32 vCPUs (AMD EPYC, AMD EPYC 9755).", "PBEsol single point, with a search for lower electronic states, in the DFT code, 2 runs (160 atoms): 40 to 41 s each on one H100.", "RPBE single point, with a search for lower electronic states, in the DFT code, 2 runs (160 atoms): 45 to 50 s each on one H100."]}